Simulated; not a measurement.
{"formula": "LaGdHf2O7", "space_group": "Imma", "property": "refractive index and optical absorption", "method": {"name": "r²SCAN by independent particles, moved to HSE06's gap, without excitons, local fields, phonons or spin–orbit coupling", "program": "dft", "known_error": "We have no test on magnets, and in our tests on 54 other crystals with direct gaps over 1.2 eV, it missed the refractive index measured below the gap by 3% on average."}, "notes": ["In a magnet one shift for all transitions is crude, and those within an ion's own shell, which colour many such crystals, are missing. r²SCAN misplaces the f levels of La and Gd, so the transitions from or to them are unreliable.", "Spin–orbit coupling, which is left out, narrows the band gap by an estimated 0.16 eV, and may move the onsets by as much.", "Coordinates of k are in the reciprocal axes of the conventional cell.", "The remaining notes are on the crystal's structure and ground state.", "The gap in r²SCAN is typically 20 to 30% too narrow, by our tests.", "With spin–orbit coupling a gap in r²SCAN is usually too narrow, so it needn't be nearer the real one than the gap without.", "r²SCAN can choose the wrong magnetic order, or give one to a crystal that really has none."], "values": {"refractive_index_at_long_wavelengths": 2.01, "electronic_permittivity": 4.02, "refractive_index_at_589_nm": 2.04, "birefringence_at_long_wavelengths": 0.003, "birefringence_at_589_nm": 0.003, "abbe_number": 46, "onset_of_direct_absorption_at_1_per_μm_eV": 5.66, "onset_above_band_gap_eV": 0.18, "onset_of_direct_absorption_at_10_per_μm_eV": 6.61, "direct_absorption_at_589_nm_per_μm": 0, "efficiency_of_an_ideal_solar_cell_0.5_μm_thick_by_direct_absorption_percent": 0.0}, "structure": {"cell": {"a": 7.529, "b": 7.537, "c": 10.665}, "sites": [["La", "4c", 0.25, 0.25, 0.25], ["Gd", "4a", 0, 0, 0], ["Hf", "4b", 0, 0, 0.5], ["Hf", "4d", 0.25, 0.25, 0.75], ["O", "4e", 0, 0.25, 0.1163], ["O", "4e", 0, 0.25, 0.4178], ["O", "4e", 0, 0.25, 0.8326], ["O", "16j", 0.2095, 0.0435, 0.6236]], "relaxed_in": "r²SCAN", "starting_structure": "a guess, made by putting other elements into another crystal's structure, and relaxing or resizing it with learned potentials"}, "ground_state": {"method": "r²SCAN", "program": "dft", "energy_above_hull_meV_per_atom": 1, "magnetic_order": "antiferromagnetic"}, "notes_on_the_results": {"notes": ["Every transition is moved up by 1.16 eV, which makes the least direct gap 5.48 eV, as in HSE06. That is also its band gap.", "The transition across r²SCAN's least direct gap, at the zone-boundary point k = (0.5, 0.5, 0), is forbidden or nearly so: its Kane energy 2|p|²/m is under 0.01 eV. The first transition at that point whose mean Kane energy is 1 eV or more lies 1.41 eV higher.", "The polarisations' onsets lie close together: their spread, from where one reaches 1 per μm to where all do, is 0.06 eV.", "Up to 12 eV, the mean ε₂, smoothed by 0.1 eV, has peaks of 6.8 at 8.4 eV and 6.2 at 10.1 eV.", "The onsets share the error of HSE06's gap. In our tests on crystals other than halides to which it gave 4 to 6 eV, HSE06 missed 14 measured band gaps by 0.4 eV on average, nearly always too narrow, and 28 edges of absorption by as much, either way."]}, "run_times": {"this_property": ["HSE06 single point with band energies (22 atoms, 16 k-points, bands at 2 k-points, spin-polarised): 27 s on 16 vCPUs (AMD EPYC).", "r²SCAN single point with independent-particle optics (22 atoms, 5×5×5 k-mesh, 257 bands, k·p interpolation between the k-points, spin-polarised): 1.9 min on 16 vCPUs (AMD EPYC).", "r²SCAN single point with independent-particle optics (22 atoms, 5×5×5 k-mesh, 1 k-point for the optics, 106 empty bands, spin-polarised): 49 s on 16 vCPUs (AMD EPYC).", "Together these used 50 vCPU-minutes."]}}